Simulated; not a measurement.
{"material": "R-3m Sr₃P₂O₈(0001) on P6₃mc GaN(10-10)", "family": "junctions of semiconductors and insulators", "design": {"substrate": "GaN", "film": "Sr3P2O8", "fit": 1}, "method": "One abrupt interface between two stoichiometric slabs in vacuum, at 0 K, with the film strained to the substrate. Indices are on the axes of each space group's standard setting. Each crystal was relaxed beforehand in r²SCAN+rVV10 in VASP. The learned potential PET-MAD ranked its faces and endings, and with D3 chose the arrangement, and but for magnetic metals and some other magnets set the film's thinning and inner displacements and each slab's far face, which DFT holds as they are. r²SCAN+rVV10 in our DFT code (PAW, 480 eV, dipole correction) relaxed up to 6 Å on each side of the interface, and the same atoms of each slab alone, for up to three pairs of endings. The values are those of the pair with the highest work of separation less the cost of its two cuts, which is the potential's less what the bare slabs gain in DFT. Band edges are those of the unstrained bulk crystals in HSE06, plus any spin–orbit shift from r²SCAN in VASP, lined up by the atoms' potentials in each slab's middle, and followed to the interface along any field there.", "check_against_measurements": {"summary": "The valence offsets were compared with published measurements on 103 pairs, whatever face was measured, and the conduction offsets on 40, many of them derived from measured gaps. They were 0.91 and 0.93 eV off (root mean square). Half of the valence offsets were within 0.38 eV, but 19 missed by over 1 eV, and the worst by 3.9 eV. Sorted afterwards, those with a face that is said to be made neutral by a partly filled plane, or with a warning of a field, did no better than predicting no change, and those with a gap of over 6 eV were about 1.2 eV off. The work and the dipole are unchecked. About a fifth of the library was added after this comparison: most of its magnets, ordered alloys and semimetals, every crystal of over 24 atoms, and those with Pr, Nd or a noble gas.", "properties": {"valence offset": {"bar": "missed, with a mean error in a change of 0.92 eV, against a bar of 0.35 and 1.76 for predicting no change", "least_change_taken_as_resolved": "0.95 eV"}, "conduction offset": {"bar": "missed, with a mean error in a change of 0.70 eV, against a bar of 0.35 and 1.42 for predicting no change", "least_change_taken_as_resolved": "0.95 eV"}}}, "known_limit": "Our DFT code often warns that a k-mesh, which is shifted off Γ, lacks the crystal's symmetry. For 107 bulk crystals with that warning, the HSE06 gaps were within 0.1 eV of VASP's. Its effect on the slabs is untested.", "warnings": ["Nothing tests how far the two crystals would react in time, or whether this interface could be grown. Other faces, endings or oxygen contents can give very different values."], "substrate": {"formula": "GaN", "space_group": "P6_3mc", "lattice_lengths_A": [3.182, 3.182, 5.183], "face": "(10-10)", "cells_in_the_ending": 1, "outer_planes_before_relaxing": "GaN, GaN at 0.9 Å, GaN at 2.8 Å", "on_the_relaxed_bare_face": "each element's outermost atom lies at a depth of 0.0 Å for N and 0.2 Å for Ga", "hse06_gap_eV": 3.2, "r2scan_rvv10_gap_without_spin_orbit_coupling_eV": 2.32, "spin_orbit_coupling_included": true, "bare_ionisation_energy_eV": 6.54, "bare_electron_affinity_eV": 3.34}, "film": {"formula": "Sr3P2O8", "space_group": "R-3m", "lattice_lengths_A": [5.363, 5.363, 19.742], "face": "(0001)", "cells_in_the_ending": 1, "outer_planes_before_relaxing": "Sr, O₃ at 0.5 Å, P at 1.1 Å, SrO₂ at 2.5 Å", "on_the_relaxed_bare_face": "each element's outermost atom lies at a depth of 0.0 Å for Sr, 0.3 Å for O and 0.9 Å for P", "note": "The lattice lengths are the unstrained crystal's, and the bare levels the strained film's.", "hse06_gap_eV": 7.53, "r2scan_rvv10_gap_without_spin_orbit_coupling_eV": 6.48, "spin_orbit_coupling_included": true, "bare_ionisation_energy_eV": 5.39, "bare_electron_affinity_eV": -2.14}, "fit": "2 cells of Sr₃P₂O₈(0001) on 3 of GaN(10-10), with [1-210] along [0001], in 49.5 Å² and 162 atoms; the film is strained by +2.8% and −3.4% in the plane and +0.5% along its normal", "values": {"valence_offset_eV": -1.67, "conduction_offset_eV": 2.66, "work_of_separation_J_per_m2": 0.83, "shortest_distance_across_A": 2.09, "interface_dipole_eV": -2.82, "alignment": "straddling (type I), with the lower conduction edge in GaN and the higher valence edge in GaN"}, "standard_errors": {}, "definitions": {"valence_offset_eV": "The film's valence edge less the substrate's.", "conduction_offset_eV": "The film's conduction edge less the substrate's.", "work_of_separation_J_per_m2": "The energy to part the interface into two relaxed slabs, with the film still strained.", "shortest_distance_across_A": "The shortest distance between an atom of the substrate and one of the film.", "interface_dipole_eV": "How far joining raises the film's levels against the substrate's, from where a common vacuum level puts them."}, "search": ["the learned potential PET-MAD, with D3's dispersion, relaxed 32 placings, and has a work of separation of 0.86 J/m² for this one", "GaN ends, before relaxing and in one cell of its face, in GaN, GaN at 0.9 Å, GaN at 2.8 Å", "Sr₃P₂O₈ ends, before relaxing and in one cell of its face, in Sr, O₃ at 0.5 Å, P at 1.1 Å, SrO₂ at 2.5 Å"], "other_endings": [], "bonding": "shortest distance across 2.09 Å (O–Ga, the film's atom first); contacts within 1.17 times their covalent radii and 0.7 Å of both atoms' shortest: O–Ga 4.0 per nm² at 2.09–2.14 Å, Sr–N 8.1 per nm² at 2.47–3.02 Å, Sr–Ga 4.0 per nm² at 3.04–3.07 Å", "structure": {"cell_A": [[0.0, 5.183, 0.0], [-9.547, 0.0, 0.0], [0.0, 0.0, 51.2]], "symbols": "Ga N Ga N Ga N Ga N Ga N Ga N Ga N Ga N Ga N Ga N Ga N Ga N Ga N Ga N Ga N Ga N Ga N Ga N Ga N Ga N Ga N Ga N Ga N Ga N Ga N Ga N Ga N Ga N Ga N Ga N Ga N Ga N Ga N Ga N Ga N Ga N Ga N Ga N Ga N Ga N Ga N Ga N Sr O O O P O Sr O P O O O Sr Sr O O O P O Sr O P O O O Sr Sr O O O P O Sr O P O O O Sr Sr O O O P O Sr O P O O O Sr Sr O O O P O Sr O P O O O Sr Sr O O O P O Sr O P O O O Sr", "substrate_atoms": 84, "positions_from_the_learned_potential_A": [[-3.18, 5.01, 7.07], [-3.18, 3.22, 6.81], [-4.77, 2.61, 7.61], [-4.77, 0.66, 7.69], [-4.77, 5.16, 9.59], [-4.77, 3.22, 9.53], [-6.36, 2.61, 10.44], [-6.37, 0.65, 10.45], [-3.18, 5.18, 12.29], [-3.18, 3.23, 12.29], [-4.77, 2.59, 13.21], [-4.77, 0.64, 13.21], [-4.77, 5.18, 15.05], [-4.77, 3.23, 15.05], [-6.36, 2.59, 15.97], [-6.36, 0.64, 15.97], [-3.18, 5.18, 17.8], [-3.18, 3.23, 17.8], [-4.77, 2.59, 18.72], [-4.77, 0.64, 18.72], [-4.77, 0.01, 20.55], [-4.73, 3.24, 20.57], [-6.32, 2.58, 21.4], [-6.36, 0.64, 21.45], [-3.17, 0.03, 23.29], [-3.18, 3.23, 23.52], [-4.85, 2.43, 24.25], [-4.74, 0.58, 24.19], [-0.0, 5.01, 7.07], [-9.55, 3.22, 6.81], [-1.59, 2.61, 7.61], [-1.59, 0.66, 7.69], [-1.59, 5.16, 9.59], [-1.59, 3.22, 9.53], [-3.18, 2.61, 10.44], [-3.18, 0.65, 10.45], [-0.0, 5.18, 12.29], [-0.0, 3.23, 12.29], [-1.59, 2.59, 13.21], [-1.59, 0.64, 13.21], [-1.59, 5.18, 15.05], [-1.59, 3.23, 15.05], [-3.18, 2.59, 15.97], [-3.18, 0.64, 15.97], [-0.0, 5.18, 17.8], [-0.0, 3.23, 17.8], [-1.59, 2.59, 18.72], [-1.59, 0.64, 18.72], [-1.6, 0.01, 20.55], [-1.63, 3.24, 20.57], [-3.18, 2.59, 21.56], [-3.18, 0.64, 21.45], [-0.05, 0.03, 23.34], [-0.05, 3.26, 23.29], [-1.53, 2.47, 24.29], [-1.62, 0.61, 24.21], [-6.37, 5.01, 7.07], [-6.36, 3.22, 6.81], [-7.95, 2.61, 7.61], [-7.96, 0.66, 7.69], [-7.96, 5.16, 9.59], [-7.96, 3.22, 9.53], [-9.55, 2.61, 10.44], [-0.0, 0.65, 10.45], [-6.36, 5.18, 12.29], [-6.36, 3.23, 12.29], [-7.96, 2.59, 13.21], [-7.96, 0.64, 13.21], [-7.96, 5.18, 15.05], [-7.96, 3.23, 15.05], [-9.55, 2.59, 15.97], [-9.55, 0.64, 15.97], [-6.36, 5.18, 17.8], [-6.36, 3.23, 17.8], [-7.96, 2.59, 18.72], [-7.96, 0.64, 18.72], [-7.96, 0.01, 20.57], [-7.96, 3.23, 20.57], [-0.05, 2.58, 21.42], [-0.01, 0.64, 21.45], [-6.32, 0.01, 23.33], [-6.32, 3.25, 23.27], [-7.95, 2.51, 23.71], [-7.95, 0.71, 24.06], [-6.7, 4.14, 44.39], [-4.38, 2.81, 44.06], [-4.36, 0.32, 44.07], [-6.54, 1.54, 43.93], [-5.06, 1.55, 43.49], [-6.7, 4.14, 42.08], [-3.54, 4.15, 42.07], [-4.94, 1.54, 41.95], [-6.68, 4.14, 40.54], [-2.63, 0.3, 40.02], [-2.63, 2.81, 40.02], [-5.21, 4.14, 40.05], [-5.05, 1.55, 39.51], [-3.43, 4.14, 37.94], [-5.9, 0.21, 37.42], [-5.88, 2.89, 37.42], [-3.31, 1.56, 37.36], [-1.83, 1.55, 36.87], [-3.51, 4.15, 35.49], [-5.04, 1.55, 35.42], [-1.79, 1.55, 35.34], [-3.46, 4.15, 33.96], [-4.18, 2.9, 33.41], [-4.19, 0.21, 33.42], [-1.99, 4.14, 33.47], [-1.87, 1.55, 32.9], [-5.02, 1.55, 31.32], [-2.63, 0.24, 30.87], [-2.72, 2.92, 30.75], [-4.86, 4.26, 30.7], [-3.38, 4.22, 30.24], [-5.2, 2.17, 28.71], [-6.64, 4.15, 28.8], [-3.26, 4.37, 28.72], [-4.92, 1.74, 27.27], [-5.64, 0.41, 27.04], [-5.46, 2.79, 26.2], [-3.42, 1.68, 26.99], [-3.29, 4.54, 26.25], [-1.92, 1.55, 44.39], [-9.15, 0.22, 44.06], [-9.13, 2.91, 44.07], [-1.77, 4.14, 43.93], [-0.28, 4.14, 43.49], [-1.92, 1.55, 42.08], [-8.31, 1.56, 42.07], [-0.17, 4.13, 41.95], [-1.9, 1.55, 40.54], [-7.41, 2.9, 40.02], [-7.4, 0.22, 40.02], [-0.43, 1.55, 40.05], [-0.28, 4.14, 39.51], [-8.2, 1.55, 37.94], [-1.12, 2.8, 37.42], [-1.11, 0.3, 37.42], [-8.08, 4.15, 37.36], [-6.61, 4.14, 36.87], [-8.28, 1.55, 35.49], [-0.27, 4.15, 35.42], [-6.56, 4.14, 35.34], [-8.24, 1.56, 33.96], [-8.95, 0.3, 33.41], [-8.97, 2.8, 33.42], [-6.76, 1.55, 33.47], [-6.65, 4.14, 32.9], [-0.25, 4.14, 31.32], [-7.47, 2.77, 30.8], [-7.42, 0.26, 30.94], [-0.09, 1.48, 30.8], [-8.16, 1.48, 30.34], [-0.36, 3.58, 28.69], [-1.78, 1.55, 28.8], [-8.08, 1.31, 28.83], [-0.22, 3.96, 27.2], [-1.07, 3.0, 26.28], [-0.72, 0.2, 27.0], [-8.28, 3.82, 26.79], [-8.03, 1.22, 26.49]], "relaxed_positions_A": [[-3.18, 5.01, 7.07], [-3.18, 3.22, 6.81], [-4.77, 2.61, 7.61], [-4.77, 0.66, 7.69], [-4.77, 5.16, 9.59], [-4.77, 3.22, 9.53], [-6.36, 2.61, 10.44], [-6.37, 0.65, 10.45], [-3.18, 5.18, 12.29], [-3.18, 3.23, 12.29], [-4.77, 2.59, 13.21], [-4.77, 0.64, 13.21], [-4.77, 5.18, 15.05], [-4.77, 3.23, 15.05], [-6.36, 2.59, 15.97], [-6.36, 0.64, 15.97], [-3.18, 5.18, 17.8], [-3.18, 3.23, 17.8], [-4.77, 2.59, 18.72], [-4.77, 0.64, 18.72], [-4.77, 0.01, 20.55], [-4.74, 3.24, 20.57], [-6.33, 2.58, 21.41], [-6.36, 0.64, 21.44], [-3.18, 0.03, 23.28], [-3.19, 3.23, 23.52], [-4.85, 2.43, 24.24], [-4.74, 0.58, 24.19], [-0.0, 5.01, 7.07], [-9.55, 3.22, 6.81], [-1.59, 2.61, 7.61], [-1.59, 0.66, 7.69], [-1.59, 5.16, 9.59], [-1.59, 3.22, 9.53], [-3.18, 2.61, 10.44], [-3.18, 0.65, 10.45], [0.0, 5.18, 12.29], [0.0, 3.23, 12.29], [-1.59, 2.59, 13.21], [-1.59, 0.64, 13.21], [-1.59, 5.18, 15.05], [-1.59, 3.23, 15.05], [-3.18, 2.59, 15.97], [-3.18, 0.64, 15.97], [0.0, 5.18, 17.8], [0.0, 3.23, 17.8], [-1.59, 2.59, 18.72], [-1.59, 0.64, 18.72], [-1.6, 0.01, 20.55], [-1.63, 3.24, 20.57], [-3.18, 2.59, 21.56], [-3.18, 0.64, 21.44], [-0.06, 0.03, 23.35], [-0.06, 3.26, 23.3], [-1.54, 2.46, 24.28], [-1.63, 0.61, 24.22], [-6.37, 5.01, 7.07], [-6.36, 3.22, 6.81], [-7.95, 2.61, 7.61], [-7.96, 0.66, 7.69], [-7.96, 5.16, 9.59], [-7.96, 3.22, 9.53], [-9.55, 2.61, 10.44], [-0.0, 0.65, 10.45], [-6.36, 5.18, 12.29], [-6.36, 3.23, 12.29], [-7.96, 2.59, 13.21], [-7.96, 0.64, 13.21], [-7.96, 5.18, 15.05], [-7.96, 3.23, 15.05], [-9.55, 2.59, 15.97], [-9.55, 0.64, 15.97], [-6.36, 5.18, 17.8], [-6.36, 3.23, 17.8], [-7.96, 2.59, 18.72], [-7.96, 0.64, 18.72], [-7.96, 0.01, 20.57], [-7.96, 3.23, 20.57], [-0.05, 2.58, 21.42], [-0.01, 0.64, 21.45], [-6.32, 0.01, 23.34], [-6.32, 3.26, 23.27], [-7.96, 2.52, 23.72], [-7.96, 0.71, 24.06], [-6.69, 4.14, 44.38], [-4.37, 2.8, 44.05], [-4.35, 0.31, 44.06], [-6.53, 1.54, 43.91], [-5.05, 1.55, 43.47], [-6.69, 4.14, 42.06], [-3.53, 4.15, 42.06], [-4.93, 1.54, 41.93], [-6.67, 4.14, 40.53], [-2.62, 0.3, 40.0], [-2.62, 2.81, 40.01], [-5.2, 4.14, 40.04], [-5.04, 1.55, 39.5], [-3.42, 4.14, 37.92], [-5.89, 0.21, 37.41], [-5.87, 2.89, 37.41], [-3.3, 1.56, 37.35], [-1.83, 1.55, 36.86], [-3.5, 4.14, 35.48], [-5.03, 1.55, 35.4], [-1.78, 1.55, 35.33], [-3.46, 4.14, 33.95], [-4.17, 2.89, 33.4], [-4.18, 0.21, 33.41], [-1.98, 4.14, 33.46], [-1.86, 1.55, 32.88], [-5.01, 1.55, 31.31], [-2.62, 0.23, 30.87], [-2.71, 2.92, 30.75], [-4.86, 4.26, 30.7], [-3.37, 4.22, 30.23], [-5.18, 2.17, 28.72], [-6.64, 4.13, 28.8], [-3.25, 4.37, 28.72], [-4.92, 1.74, 27.27], [-5.63, 0.4, 27.05], [-5.47, 2.78, 26.22], [-3.42, 1.67, 26.98], [-3.28, 4.53, 26.25], [-1.91, 1.55, 44.38], [-9.14, 0.21, 44.05], [-9.12, 2.9, 44.06], [-1.76, 4.13, 43.91], [-0.27, 4.14, 43.47], [-1.91, 1.54, 42.06], [-8.31, 1.56, 42.06], [-0.16, 4.13, 41.93], [-1.89, 1.55, 40.53], [-7.4, 2.89, 40.0], [-7.39, 0.21, 40.01], [-0.42, 1.55, 40.04], [-0.27, 4.14, 39.5], [-8.19, 1.55, 37.92], [-1.11, 2.8, 37.41], [-1.1, 0.3, 37.41], [-8.07, 4.15, 37.35], [-6.6, 4.14, 36.86], [-8.27, 1.55, 35.48], [-0.26, 4.14, 35.4], [-6.55, 4.14, 35.33], [-8.23, 1.55, 33.95], [-8.94, 0.3, 33.4], [-8.96, 2.8, 33.41], [-6.76, 1.54, 33.46], [-6.64, 4.14, 32.88], [-0.24, 4.14, 31.31], [-7.46, 2.77, 30.81], [-7.42, 0.26, 30.93], [-0.09, 1.48, 30.8], [-8.15, 1.48, 30.34], [-0.34, 3.59, 28.7], [-1.77, 1.55, 28.79], [-8.07, 1.32, 28.83], [-0.22, 3.95, 27.21], [-1.08, 3.0, 26.3], [-0.7, 0.2, 27.01], [-8.28, 3.81, 26.79], [-8.0, 1.2, 26.49]], "largest_force_eV_per_A": 0.069}, "run_times": ["structure search with the learned potential PET-MAD and D3 (162 atoms): 552 s on 16 vCPUs (AMD EPYC).", "r²SCAN+rVV10 potentials and edges of a bulk crystal in our DFT code, 2 runs (4 to 13 atoms): 6 s each on 16 vCPUs (AMD EPYC, Intel Xeon).", "HSE06 band edges of a bulk crystal in our DFT code, 2 runs (4 to 13 atoms): 9 to 11 s each on 16 vCPUs (AMD EPYC, Intel Xeon).", "r²SCAN+rVV10 relaxation of a slab in our DFT code, 3 runs (78 to 162 atoms): 43 to 191 s each on 16 vCPUs (AMD EPYC).", "r²SCAN+rVV10 single point of a slab in our DFT code, 3 runs (78 to 162 atoms): 48 to 144 s each on 16 vCPUs (Intel Xeon)."]}